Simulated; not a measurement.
{"formula": "RaY2Si2S8", "space_group": "Cc", "property": "orbital make-up of the electronic states", "method": {"name": "r²SCAN, with Löwdin's projections of the states", "program": "our DFT code", "known_error": "In our tests on 61 crystals, our DFT code and VASP agreed within 0.05 eV on a centre and 1 point on a share nine times in ten, but another choice of orbitals often changes a share by 10 to 60% of itself, and typically moves a centre by 0.1 eV, or by 0.3 for an early metal's d and 0.7 for a metal's p."}, "notes": ["Our DFT code projects the states on free atoms' orbitals, made orthogonal by Löwdin's method, and our own script averages over energy, so counts and shares are approximate.", "A shell's centre is the mean energy of the middle 80% of its filled states, over all its element's atoms, and its marks are the means around their 10% and 90% points. Its count includes its share of the bonds, so a formally empty shell has one too.", "Energies are from the valence-band top, and states are counted down to −17 eV. A shell may have gaps between its marks, so its centre is a mean and needn't be a level. Weight in a distant band can pull a mark far out, and the centre too.", "The shares of the highest filled and the lowest empty state are means over any states that are degenerate with them. Those within 0.3 eV can differ, since a flatter band nearby can outweigh that state.", "The rest of the states lies in shells that aren't named, such as most elements' outer s, or in no orbital, as between the atoms. Most metals' empty p shells aren't projected on, so their neighbours' counts and shares take in part of that weight.", "The empty d shell of Ra is projected on for the shares, and not for the counts.", "The d shells of Ra and Y are wide enough to take in part of the neighbours' states, so their weight in the filled states can be too high.", "The values leave out spin–orbit coupling.", "The remaining notes are on the crystal's structure and ground state.", "Nearly all the compounds of Ra from which the hull is built are copies of like elements' compounds, so a missing competing phase is likelier than usual.", "The gap in r²SCAN is typically 20 to 30% too narrow, by our tests."], "structure": {"cell": {"a": 15.332, "b": 9.339, "c": 10.275, "beta": 120.74}, "sites": [["Ra", "4a", 0, 0.0562, 0], ["Y", "4a", 0.1612, 0.4034, 0.4907], ["Y", "4a", 0.3174, 0.0756, 0.0058], ["Si", "4a", 0.2378, 0.2725, 0.2255], ["Si", "4a", 0.3943, 0.2174, 0.7602], ["S", "4a", 0.1619, 0.268, 0.9832], ["S", "4a", 0.1794, 0.1504, 0.3441], ["S", "4a", 0.2212, 0.4843, 0.2832], ["S", "4a", 0.2455, 0.1465, 0.6977], ["S", "4a", 0.3746, 0.4216, 0.6622], ["S", "4a", 0.3802, 0.185, 0.2898], ["S", "4a", 0.4782, 0.0929, 0.6913], ["S", "4a", 0.4828, 0.2081, 0.0019]], "relaxed_in": "r²SCAN", "starting_structure": "a guess, made by putting other elements into another crystal's structure, with its cell estimated from like compounds, by learned potentials and a fit to DFT's volumes"}, "values": {"filled_shells": {"Y 4d": {"electrons_per_atom": 1.6, "centre_eV": null, "lower_mark_eV": null, "upper_mark_eV": -0.8}, "Si 3p": {"electrons_per_atom": 2.2, "centre_eV": null, "lower_mark_eV": null, "upper_mark_eV": -2.8}, "S 3p": {"electrons_per_atom": 4.8, "centre_eV": -2.1, "lower_mark_eV": -4.6, "upper_mark_eV": -0.5}}, "shares_within_0.3_eV_of_the_valence_band_top_percent": {"S 3p": 91, "Y 4d": 3, "Ra 6d": 2, "Si 3p": 1, "the rest": 3}, "shares_within_0.3_eV_of_the_conduction_band_bottom_percent": {"Y 4d": 69, "S 3p": 7, "Ra 6d": 4, "Si 3p": 3, "the rest": 17}, "shares_of_the_highest_filled_state_percent": {"S 3p": 91, "Y 4d": 4, "Ra 6d": 2, "the rest": 3}, "shares_of_the_lowest_empty_state_percent": {"Y 4d": 67, "S 3p": 7, "Ra 6d": 5, "Si 3p": 4, "the rest": 17}}, "ground_state": {"method": "r²SCAN", "program": "our DFT code", "energy_above_hull_meV_per_atom": 6, "magnetic_order": "none"}, "notes_on_the_results": {"notes": ["Part of Y 4d lies far down, among the s bands, which pull its lower mark down to −11.6 eV, and can pull its centre too, which comes out at −3.18 eV, so neither is given as a value.", "Part of Si 3p lies far down, among the s bands, which pull its lower mark down to −12.4 eV, and can pull its centre too, which comes out at −6.72 eV, so neither is given as a value."]}, "run_times": {"this_property": ["Our DFT code, r²SCAN single point with density of states, 2 runs (26 atoms, 48 k-points, 448-point k-mesh for the density of states): 3.1 to 3.5 min each on 16 vCPUs (Intel Xeon).", "Of these, the runs added for the analysis of the shells (methods run: r²SCAN) used 56 vCPU-minutes.", "Of these, the runs added for the analysis of the band edges (methods run: r²SCAN) used 50 vCPU-minutes.", "A calculation may also rest on runs that weren't added for it."]}}